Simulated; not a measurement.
{"material": "Amm2 BaTiO₃(010) on P31c Si₃N₄(10-10)", "family": "junctions of semiconductors and insulators", "design": {"substrate": "Si3N4 P31c", "film": "BaTiO3 Amm2", "fit": 1}, "method": "One abrupt interface between two stoichiometric slabs in vacuum, at 0 K, with the film strained to the substrate. Indices are on the axes of each space group's standard setting. Each crystal was relaxed beforehand in r²SCAN+rVV10 in VASP. The learned potential PET-MAD ranked its faces and endings, and with D3 chose the arrangement, and but for magnetic metals and some other magnets set the film's thinning and inner displacements and each slab's far face, which DFT holds as they are. r²SCAN+rVV10 in our DFT code (PAW, 480 eV, dipole correction) relaxed up to 6 Å on each side of the interface, and the same atoms of each slab alone, for up to three pairs of endings. The values are those of the pair with the highest work of separation less the cost of its two cuts, which is the potential's less what the bare slabs gain in DFT. Band edges are those of the unstrained bulk crystals in HSE06, plus any spin–orbit shift from r²SCAN in VASP, lined up by the atoms' potentials in each slab's middle, and followed to the interface along any field there.", "check_against_measurements": {"summary": "The valence offsets were compared with published measurements on 103 pairs, whatever face was measured, and the conduction offsets on 40, many of them derived from measured gaps. They were 0.91 and 0.93 eV off (root mean square). Half of the valence offsets were within 0.38 eV, but 19 missed by over 1 eV, and the worst by 3.9 eV. Sorted afterwards, those with a face that is said to be made neutral by a partly filled plane, or with a warning of a field, did no better than predicting no change, and those with a gap of over 6 eV were about 1.2 eV off. The work and the dipole are unchecked. About a fifth of the library was added after this comparison: most of its magnets, ordered alloys and semimetals, every crystal of over 24 atoms, and those with Pr, Nd or a noble gas.", "properties": {"valence offset": {"bar": "missed, with a mean error in a change of 0.92 eV, against a bar of 0.35 and 1.76 for predicting no change", "least_change_taken_as_resolved": "0.95 eV"}, "conduction offset": {"bar": "missed, with a mean error in a change of 0.70 eV, against a bar of 0.35 and 1.42 for predicting no change", "least_change_taken_as_resolved": "0.95 eV"}}}, "warnings": ["Only those faces of Si₃N₄ that have small cells were tried, so it may have one of lower energy.", "Nothing tests how far the two crystals would react in time, or whether this interface could be grown. Other faces, endings or oxygen contents can give very different values."], "caution": "Some of these results are doubtful; see the notes after them.", "substrate": {"formula": "Si3N4", "space_group": "P31c", "lattice_lengths_A": [7.744, 7.744, 5.614], "face": "(10-10)", "cells_in_the_ending": 1, "outer_planes_before_relaxing": "N₂, Si₂N at 0.5 Å, Si at 1.1 Å, Si at 1.7 Å (the cut goes through a plane of N₄, and leaves it partly filled, with N₂)", "on_the_relaxed_bare_face": "each element's outermost atom lies at a depth of 0.0 Å for N and 0.7 Å for Si", "hse06_gap_eV": 6.14, "r2scan_rvv10_gap_without_spin_orbit_coupling_eV": 5.31, "spin_orbit_coupling_included": false, "bare_ionisation_energy_eV": 8.44, "bare_electron_affinity_eV": 2.29}, "film": {"formula": "BaTiO3", "space_group": "Amm2", "lattice_lengths_A": [3.972, 5.668, 5.683], "face": "(010)", "cells_in_the_ending": 1, "outer_planes_before_relaxing": "O, BaTiO at 1.4 Å, O₂ at 2.8 Å (the cut goes through a plane of O₂, and leaves it partly filled, with O)", "on_the_relaxed_bare_face": "each element's outermost atom lies at a depth of 0.0 Å for O, 1.1 Å for Ba and 1.2 Å for Ti", "note": "The lattice lengths are the unstrained crystal's, and the bare levels the strained film's.", "hse06_gap_eV": 3.52, "r2scan_rvv10_gap_without_spin_orbit_coupling_eV": 2.44, "spin_orbit_coupling_included": true, "bare_ionisation_energy_eV": 7.12, "bare_electron_affinity_eV": 3.6}, "fit": "2 cells of BaTiO₃(010) on 1 of Si₃N₄(10-10), with [001] along [0001], in 43.5 Å² and 154 atoms; the film is strained by −1.2% and −2.5% in the plane and +1.4% along its normal", "values": {"valence_offset_eV": -1.9, "conduction_offset_eV": -4.53, "work_of_separation_J_per_m2": 2.75, "shortest_distance_across_A": 1.67, "interface_dipole_eV": -3.22, "alignment": "staggered (type II), with the lower conduction edge in BaTiO₃ and the higher valence edge in Si₃N₄"}, "standard_errors": {}, "definitions": {"valence_offset_eV": "The film's valence edge less the substrate's.", "conduction_offset_eV": "The film's conduction edge less the substrate's.", "work_of_separation_J_per_m2": "The energy to part the interface into two relaxed slabs, with the film still strained.", "shortest_distance_across_A": "The shortest distance between an atom of the substrate and one of the film.", "interface_dipole_eV": "How far joining raises the film's levels against the substrate's, from where a common vacuum level puts them."}, "search": ["the learned potential PET-MAD, with D3's dispersion, relaxed 64 placings of 2 pairs of endings, and has a work of separation of 2.84 J/m² for this one", "Si₃N₄ ends, before relaxing and in one cell of its face, in N₂, Si₂N at 0.5 Å, Si at 1.1 Å, Si at 1.7 Å (the cut goes through a plane of N₄, and leaves it partly filled, with N₂)", "BaTiO₃ ends, before relaxing and in one cell of its face, in O, BaTiO at 1.4 Å, O₂ at 2.8 Å (the cut goes through a plane of O₂, and leaves it partly filled, with O)"], "other_endings": ["in the same DFT with Si₃N₄ ending in Si, SiN at 0.7 Å, N₄ at 1.2 Å, Si at 1.7 Å (the cut goes through a plane of Si₂, and leaves it partly filled, with Si), which ranks 0.28 J/m² behind: valence offset −1.05 eV, conduction offset −3.68 eV, dipole −1.99 eV and work of separation 2.19 J/m², with a bare ionisation energy of 8.05 eV for Si₃N₄ and O–Si nearest across (its joined cell's furthest atom, of Ba, moved 1.48 Å; less sure, for states deep in a bare slab's gap, a rearranged joined cell and a rearranged bare slab)"], "bonding": "shortest distance across 1.67 Å (O–Si, the film's atom first); contacts within 1.17 times their covalent radii and 0.7 Å of both atoms' shortest: O–Si 6.9 per nm² at 1.67–1.74 Å, Ti–N 4.6 per nm² at 1.94–2.10 Å, Ba–N 2.3 per nm² at 2.43 Å, Ba–Si 2.3 per nm² at 3.42 Å", "structure": {"cell_A": [[5.614, 0.0, 0.0], [0.0, 7.744, 0.0], [0.0, 0.0, 53.76]], "symbols": "N N N Si Si Si Si N N N N N Si Si Si Si N N N N N Si Si Si Si N N N N N N Si Si Si Si N N N N N Si Si Si Si N N N N N Si Si Si Si N N N N N N Si Si Si Si N N N N N Si Si Si Si N N N N N Si Si Si Si N N N O Ba Ti O O O Ba Ti O O O Ba Ti O O O Ba Ti O O O Ba Ti O O O Ba Ti O O O Ba Ti O O O Ba Ti O O O Ba Ti O O O Ba Ti O O O Ba Ti O O O Ba Ti O O O Ba Ti O O O Ba Ti O O", "substrate_atoms": 84, "positions_from_the_learned_potential_A": [[2.78, 3.97, 7.2], [0.84, 6.24, 6.61], [1.52, 1.29, 6.8], [0.68, 0.01, 7.31], [1.84, 5.33, 7.5], [1.75, 2.57, 7.81], [4.16, 3.57, 8.47], [0.14, 2.8, 8.7], [3.02, 2.41, 9.0], [5.45, 0.0, 8.85], [1.54, 5.55, 9.17], [4.27, 5.07, 9.37], [5.6, 6.18, 9.63], [5.58, 1.43, 9.89], [2.8, 5.23, 10.29], [2.79, 2.24, 10.65], [1.44, 1.18, 10.87], [4.35, 1.65, 11.15], [2.49, 3.85, 11.26], [0.18, 6.54, 11.31], [2.99, 6.52, 11.41], [1.59, 7.45, 11.77], [4.45, 6.43, 12.35], [4.45, 1.63, 12.9], [2.81, 4.09, 12.93], [4.34, 4.9, 13.17], [3.02, 2.45, 13.46], [1.64, 7.74, 13.48], [4.45, 7.74, 13.48], [0.22, 2.45, 13.5], [1.53, 4.9, 13.78], [5.61, 4.09, 14.03], [1.64, 1.63, 14.05], [1.64, 6.43, 14.6], [4.45, 7.43, 15.18], [0.22, 6.5, 15.59], [3.02, 6.54, 15.61], [5.3, 3.87, 15.71], [1.53, 1.69, 15.79], [4.34, 1.16, 16.09], [5.61, 2.3, 16.36], [5.61, 5.22, 16.75], [2.81, 1.35, 16.91], [2.81, 6.17, 17.3], [1.53, 5.03, 17.57], [4.34, 5.56, 17.87], [2.49, 7.74, 17.95], [0.22, 2.66, 18.05], [3.02, 2.63, 18.07], [1.64, 3.56, 18.48], [4.45, 2.56, 19.06], [4.45, 5.5, 19.6], [2.81, 0.22, 19.63], [4.34, 1.03, 19.88], [3.02, 6.32, 20.16], [1.64, 3.87, 20.18], [4.45, 3.87, 20.18], [0.22, 6.32, 20.2], [1.53, 1.03, 20.49], [5.61, 0.22, 20.73], [1.64, 5.5, 20.76], [1.68, 2.56, 21.31], [4.45, 3.55, 21.89], [0.25, 2.64, 22.28], [3.06, 2.61, 22.32], [5.27, 0.01, 22.41], [1.51, 5.61, 22.47], [4.32, 5.05, 22.77], [5.59, 6.19, 23.08], [0.05, 1.35, 23.42], [2.78, 5.27, 23.57], [2.84, 2.28, 24.08], [1.55, 1.1, 24.25], [4.46, 1.75, 24.56], [2.42, 3.9, 24.5], [0.15, 6.49, 24.78], [2.96, 6.5, 24.79], [1.57, 7.41, 25.23], [4.36, 6.36, 25.8], [4.34, 1.6, 26.28], [2.78, 3.96, 26.15], [4.16, 4.87, 26.68], [2.87, 2.33, 26.45], [4.34, 7.72, 26.87], [1.14, 4.15, 47.15], [2.53, 6.08, 46.08], [5.55, 4.15, 45.88], [5.15, 6.08, 46.0], [1.07, 4.15, 44.47], [3.81, 4.15, 44.54], [5.34, 6.08, 43.04], [2.63, 4.14, 43.1], [2.46, 6.09, 43.09], [3.86, 4.16, 41.67], [1.05, 4.16, 41.62], [2.55, 6.07, 40.2], [5.43, 4.11, 40.21], [5.27, 6.09, 40.21], [1.05, 4.16, 38.8], [3.86, 4.16, 38.74], [5.35, 6.07, 37.33], [2.62, 4.11, 37.33], [2.46, 6.09, 37.33], [3.86, 4.16, 35.92], [1.05, 4.16, 35.87], [2.55, 6.07, 34.46], [5.43, 4.11, 34.46], [5.27, 6.09, 34.46], [1.04, 4.16, 33.01], [3.88, 4.17, 32.99], [5.37, 6.07, 31.43], [2.64, 4.14, 31.68], [2.38, 6.08, 31.53], [3.73, 4.12, 30.22], [0.83, 3.9, 29.67], [2.76, 6.11, 28.81], [0.04, 4.22, 28.04], [5.5, 6.08, 28.65], [1.5, 4.52, 27.05], [1.14, 0.28, 47.15], [2.53, 2.21, 46.08], [5.55, 0.27, 45.88], [5.15, 2.21, 46.0], [1.07, 0.28, 44.47], [3.81, 0.28, 44.54], [5.34, 2.21, 43.04], [2.63, 0.27, 43.1], [2.46, 2.22, 43.09], [3.86, 0.28, 41.67], [1.05, 0.28, 41.62], [2.55, 2.2, 40.2], [5.43, 0.24, 40.21], [5.27, 2.22, 40.21], [1.05, 0.28, 38.8], [3.86, 0.28, 38.74], [5.35, 2.2, 37.33], [2.62, 0.24, 37.33], [2.46, 2.22, 37.33], [3.86, 0.28, 35.92], [1.05, 0.28, 35.87], [2.55, 2.2, 34.46], [5.43, 0.24, 34.46], [5.27, 2.22, 34.46], [1.03, 0.26, 33.01], [3.86, 0.25, 33.0], [5.36, 2.2, 31.51], [2.63, 0.27, 31.65], [2.42, 2.22, 31.67], [3.83, 0.3, 30.26], [1.02, 0.44, 29.83], [2.64, 2.18, 28.9], [0.16, 0.07, 28.18], [5.36, 2.22, 27.54], [1.46, 7.62, 26.88]], "relaxed_positions_A": [[2.78, 3.97, 7.2], [0.84, 6.24, 6.61], [1.52, 1.29, 6.8], [0.68, 0.01, 7.31], [1.84, 5.33, 7.5], [1.75, 2.57, 7.81], [4.16, 3.57, 8.47], [0.14, 2.8, 8.7], [3.02, 2.41, 9.0], [5.45, 0.0, 8.85], [1.54, 5.55, 9.17], [4.27, 5.07, 9.37], [5.6, 6.18, 9.63], [5.58, 1.43, 9.89], [2.8, 5.23, 10.29], [2.79, 2.24, 10.65], [1.44, 1.18, 10.87], [4.35, 1.65, 11.15], [2.49, 3.85, 11.26], [0.18, 6.54, 11.31], [2.99, 6.52, 11.41], [1.59, 7.45, 11.77], [4.45, 6.43, 12.35], [4.45, 1.63, 12.9], [2.81, 4.09, 12.93], [4.34, 4.9, 13.17], [3.02, 2.45, 13.46], [1.64, 7.74, 13.48], [4.45, 7.74, 13.48], [0.22, 2.45, 13.5], [1.53, 4.9, 13.78], [5.61, 4.09, 14.03], [1.64, 1.63, 14.05], [1.64, 6.43, 14.6], [4.45, 7.43, 15.18], [0.22, 6.5, 15.59], [3.02, 6.54, 15.61], [5.3, 3.87, 15.71], [1.53, 1.69, 15.79], [4.34, 1.16, 16.09], [5.61, 2.3, 16.36], [5.61, 5.22, 16.75], [2.81, 1.35, 16.91], [2.81, 6.17, 17.3], [1.53, 5.03, 17.57], [4.34, 5.56, 17.87], [2.49, 7.74, 17.95], [0.22, 2.66, 18.05], [3.02, 2.63, 18.07], [1.64, 3.56, 18.48], [4.45, 2.56, 19.06], [4.45, 5.5, 19.6], [2.81, 0.22, 19.63], [4.34, 1.03, 19.88], [3.02, 6.32, 20.16], [1.64, 3.87, 20.18], [4.45, 3.87, 20.18], [0.22, 6.32, 20.2], [1.53, 1.03, 20.49], [5.61, 0.22, 20.73], [1.64, 5.5, 20.76], [1.67, 2.55, 21.31], [4.46, 3.55, 21.89], [0.25, 2.64, 22.3], [3.06, 2.61, 22.32], [5.29, 0.01, 22.43], [1.51, 5.6, 22.48], [4.33, 5.04, 22.79], [5.59, 6.18, 23.08], [0.05, 1.36, 23.44], [2.79, 5.26, 23.58], [2.84, 2.27, 24.05], [1.56, 1.11, 24.28], [4.45, 1.74, 24.59], [2.45, 3.89, 24.53], [0.16, 6.49, 24.8], [2.97, 6.49, 24.81], [1.58, 7.41, 25.24], [4.37, 6.36, 25.82], [4.34, 1.61, 26.31], [2.79, 3.95, 26.18], [4.16, 4.87, 26.72], [2.88, 2.34, 26.54], [4.35, 7.73, 26.89], [1.08, 4.16, 47.17], [2.48, 6.09, 46.1], [5.5, 4.16, 45.91], [5.09, 6.09, 46.02], [1.01, 4.16, 44.5], [3.75, 4.16, 44.56], [5.28, 6.09, 43.07], [2.57, 4.15, 43.12], [2.4, 6.1, 43.11], [3.8, 4.17, 41.69], [0.99, 4.17, 41.64], [2.49, 6.08, 40.23], [5.37, 4.12, 40.23], [5.21, 6.1, 40.23], [0.99, 4.17, 38.82], [3.8, 4.17, 38.77], [5.29, 6.08, 37.35], [2.56, 4.12, 37.36], [2.4, 6.1, 37.36], [3.8, 4.17, 35.95], [0.99, 4.17, 35.89], [2.49, 6.08, 34.48], [5.37, 4.12, 34.48], [5.21, 6.1, 34.48], [0.98, 4.17, 33.05], [3.84, 4.18, 33.04], [5.33, 6.08, 31.43], [2.6, 4.15, 31.72], [2.34, 6.08, 31.58], [3.69, 4.13, 30.27], [0.79, 3.9, 29.71], [2.76, 6.12, 28.82], [0.03, 4.23, 28.06], [5.52, 6.09, 28.67], [1.51, 4.54, 27.09], [1.08, 0.29, 47.17], [2.48, 2.22, 46.1], [5.5, 0.28, 45.91], [5.09, 2.22, 46.02], [1.01, 0.29, 44.5], [3.75, 0.29, 44.56], [5.28, 2.22, 43.07], [2.57, 0.28, 43.12], [2.4, 2.23, 43.11], [3.8, 0.29, 41.69], [0.99, 0.29, 41.64], [2.49, 2.21, 40.23], [5.37, 0.25, 40.23], [5.21, 2.23, 40.23], [0.99, 0.29, 38.82], [3.8, 0.29, 38.77], [5.29, 2.21, 37.35], [2.56, 0.25, 37.36], [2.4, 2.23, 37.36], [3.8, 0.29, 35.95], [0.99, 0.29, 35.89], [2.49, 2.21, 34.48], [5.37, 0.25, 34.48], [5.21, 2.23, 34.48], [0.97, 0.27, 33.06], [3.8, 0.26, 33.05], [5.32, 2.21, 31.52], [2.58, 0.28, 31.67], [2.38, 2.23, 31.72], [3.8, 0.31, 30.31], [1.01, 0.43, 29.89], [2.6, 2.19, 28.95], [0.17, 0.08, 28.19], [5.37, 2.22, 27.57], [1.48, 7.61, 26.91]], "largest_force_eV_per_A": 0.04}, "notes_on_the_results": {"warnings": ["Si₃N₄'s bare levels, and so the dipole, are those of its partly filled plane, and may be far from a real surface's. So may the line-up, where the crystals hardly bond.", "In the slab of BaTiO₃, the elements' potentials have shifted from the bulk's by amounts that differ by 0.28 eV, and their mean places its edges.", "BaTiO₃'s bare levels, and so the dipole, are those of its partly filled plane, and may be far from a real surface's. So may the line-up, where the crystals hardly bond.", "Alone, the slab of Si₃N₄ has rearranged, moving an atom of N by 1.2 Å. Its bare levels are that slab's, and the work is measured against it."]}, "run_times": ["structure search with the learned potential PET-MAD and D3 (154 atoms): 674 s on 16 vCPUs (AMD EPYC).", "r²SCAN+rVV10 potentials and edges of a bulk crystal in our DFT code, 2 runs (5 to 28 atoms): 8 to 17 s each on 16 vCPUs (AMD EPYC, Intel Xeon).", "HSE06 band edges of a bulk crystal in our DFT code, 2 runs (5 to 28 atoms): 12 to 19 s each on 16 vCPUs (AMD EPYC, Intel Xeon).", "r²SCAN+rVV10 relaxation of a slab in our DFT code, 5 runs (70 to 154 atoms): 65 to 1,009 s each on 16 vCPUs (AMD EPYC, Intel Xeon).", "r²SCAN+rVV10 single point of a slab in our DFT code, 5 runs (70 to 154 atoms): 45 to 194 s each on 16 vCPUs (AMD EPYC, Intel Xeon)."]}